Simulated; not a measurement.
{"series": "Guests at the Σ7 (321)[-111] symmetric tilt boundary of Au (fcc)", "what_changes": "the guest", "about": "These values are gathered from the members' own records, and the series may have further members that aren't given here. A pair of members is compared in the methods that have both. The methods disagree on it if two put it in opposite orders, each by more than any stated margin, and it's otherwise too close to tell if one is within that margin. Signs are counted likewise. A percentage is null where the mean size is within the margin. Agreement between methods doesn't show that they're right.", "quantities": [{"quantity": "segregation energy, in eV: the guest's lowest form at the boundary less its lowest in the bulk, so negative where it's bound", "methods_and_checks": ["r²SCAN relaxations, from a learned potential's search, with the other methods as single points on those structures, scaled to their own lattices. They're at 0 K, with one guest in a small periodic cell. In our tests on 14 cases in metals, twice the area moved the lowest segregation energy by 0.04 eV on average (6% of the mean size, and at most 0.20 eV), and the change in the work of separation by 0.05 eV on average (5% of the mean size, and at most 0.39 eV). Harder searches on other potentials found a form over 0.05 eV lower, in the bulk or at the boundary, in none of 40 random cases, and on the faces in 1 of 40. This sort missed its lab check, of segregation energies in metals. Differences between guests' enthalpies in one metal were off by 0.43 eV, or 139% of their measured size. The median of three of our higher-energy boundaries stood for a polycrystal. Ours is the lowest site's energy at 0 K, while a measurement is made hot, and averages over many sites."], "members": [{"member": "K", "r²SCAN": -0.93, "PBEsol": -0.97, "RPBE": -0.94}, {"member": "Sn", "r²SCAN": -0.48, "PBEsol": -0.52, "RPBE": -0.39}, {"member": "Tl", "r²SCAN": -0.49, "PBEsol": -0.51, "RPBE": -0.45}, {"member": "Pb", "r²SCAN": -0.63, "PBEsol": -0.68, "RPBE": -0.55}, {"member": "Bi", "r²SCAN": -0.61, "PBEsol": -0.69, "RPBE": -0.49}], "agreement": {"margin": 0.05, "all methods": {"on_each_member's_sign": {"agree": 5, "disagree": 0}, "on_each_pair's_order": {"agree": 7, "disagree": 0, "too_close_to_tell": 3}}, "PBEsol against r²SCAN": {"on_each_member's_sign": {"agree": 5, "disagree": 0}, "on_each_pair's_order": {"agree": 8, "disagree": 0, "too_close_to_tell": 2}, "mean_difference": -0.046, "mean_absolute_difference_as_percent_of_the_mean_size": 7.3, "mean_absolute_difference_in_changes_between_members_as_percent_of_their_mean_size": 12.5}, "RPBE against r²SCAN": {"on_each_member's_sign": {"agree": 5, "disagree": 0}, "on_each_pair's_order": {"agree": 7, "disagree": 0, "too_close_to_tell": 3}, "mean_difference": 0.064, "mean_absolute_difference_as_percent_of_the_mean_size": 10.8, "mean_absolute_difference_in_changes_between_members_as_percent_of_their_mean_size": 29.8}}}, {"quantity": "change in the ideal work of separation, in eV for each guest, when the boundary is parted into two free faces, with the guest in its lowest form on or just under either face", "methods_and_checks": ["r²SCAN relaxations, from a learned potential's search, with the other methods as single points on those structures, scaled to their own lattices. They're at 0 K, with one guest in a small periodic cell. In our tests on 14 cases in metals, twice the area moved the lowest segregation energy by 0.04 eV on average (6% of the mean size, and at most 0.20 eV), and the change in the work of separation by 0.05 eV on average (5% of the mean size, and at most 0.39 eV). Harder searches on other potentials found a form over 0.05 eV lower, in the bulk or at the boundary, in none of 40 random cases, and on the faces in 1 of 40. This sort passed its lab check, of the sign of a guest's effect on cohesion in metals. Most of those measurements are loose, and the size of the change is unchecked."], "members": [{"member": "K", "r²SCAN": -1.89, "PBEsol": -2.12, "RPBE": -1.58}, {"member": "Sn", "r²SCAN": -0.63, "PBEsol": -0.6, "RPBE": -0.41}, {"member": "Tl", "r²SCAN": -0.99, "PBEsol": -0.95, "RPBE": -0.91}, {"member": "Pb", "r²SCAN": -1.0, "PBEsol": -1.04, "RPBE": -0.72}, {"member": "Bi", "r²SCAN": -1.09, "PBEsol": -1.06, "RPBE": -0.72}], "agreement": {"margin": 0.05, "all methods": {"on_each_member's_sign": {"agree": 5, "disagree": 0}, "on_each_pair's_order": {"agree": 7, "disagree": 2, "too_close_to_tell": 1}}, "PBEsol against r²SCAN": {"on_each_member's_sign": {"agree": 5, "disagree": 0}, "on_each_pair's_order": {"agree": 8, "disagree": 0, "too_close_to_tell": 2}, "mean_difference": -0.034, "mean_absolute_difference_as_percent_of_the_mean_size": 6.6, "mean_absolute_difference_in_changes_between_members_as_percent_of_their_mean_size": 23.3}, "RPBE against r²SCAN": {"on_each_member's_sign": {"agree": 5, "disagree": 0}, "on_each_pair's_order": {"agree": 7, "disagree": 1, "too_close_to_tell": 2}, "mean_difference": 0.252, "mean_absolute_difference_as_percent_of_the_mean_size": 22.5, "mean_absolute_difference_in_changes_between_members_as_percent_of_their_mean_size": 25.6}}}]}